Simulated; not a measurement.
{"series": "Adsorption of N2O on monoclinic ZrO₂(-111)", "what_changes": "how the surface is ended", "about": "These values are gathered from the members' own records, and the series may have further members that aren't given here. A pair of members is compared in the methods that have both. The methods disagree on it if two put it in opposite orders, each by more than any stated margin, and it's otherwise too close to tell if one is within that margin. Signs are counted likewise. A percentage is null where the mean size is within the margin. Agreement between methods doesn't show that they're right.", "quantities": [{"quantity": "adsorption energy, in eV", "methods_and_checks": ["Plane-wave PAW DFT, with one adsorbate in a periodic slab's cell. A learned potential proposed the poses, r²SCAN+rVV10 relaxed the best, and the other functionals took its lowest structure, which they relaxed again on metals and left as it was elsewhere, so another form may be lower in them. Each value is for the lowest structure found in which the adsorbate stays whole, counted from the clean slab and the free adsorbate, and is negative for binding. A member that reacted in every start, or in effect in its lowest structure, is missing. Reactions weren't searched for and no barrier was calculated, so a member with no remark on a lower product may be only metastable too. Members can also differ in their cell, as each one's coverage shows, and unlike surfaces in their slab's thickness and in how fully they're ended."], "members": [{"member": "bare monoclinic ZrO₂(-111)", "note": "0.8 per nm²; O bonded to the surface's Zr at 2.54 Å", "r²SCAN+rVV10": -0.54, "rev-vdW-DF2": -0.41, "RPBE-D3": -0.3, "HSE06-D3": -0.51, "ωB97M-V": -0.61}, {"member": "fluorinated monoclinic ZrO₂(-111), with 18.0 F per nm²", "note": "0.8 per nm²; O bonded to the surface's Zr at 2.71 Å; counted from a metastable form of the clean slab; its class is unchecked against measurements", "r²SCAN+rVV10": -0.38, "rev-vdW-DF2": -0.23, "RPBE-D3": -0.07, "HSE06-D3": -0.33, "ωB97M-V": -0.44}, {"member": "hydroxylated monoclinic ZrO₂(-111), with 4.5 bridging OH per nm²", "note": "0.8 per nm²; O bonded to the surface's Zr at 2.60 Å; its class is unchecked against measurements", "r²SCAN+rVV10": -0.48, "rev-vdW-DF2": -0.36, "RPBE-D3": -0.27, "HSE06-D3": -0.45, "ωB97M-V": -0.54}], "agreement": {"margin": 0.05, "all methods": {"on_each_member's_sign": {"agree": 3, "disagree": 0}, "on_each_pair's_order": {"agree": 2, "disagree": 0, "too_close_to_tell": 1}}, "rev-vdW-DF2 against r²SCAN+rVV10": {"on_each_member's_sign": {"agree": 3, "disagree": 0}, "on_each_pair's_order": {"agree": 2, "disagree": 0, "too_close_to_tell": 1}, "mean_difference": 0.133, "mean_absolute_difference_as_percent_of_the_mean_size": 28.6, "mean_absolute_difference_in_changes_between_members_as_percent_of_their_mean_size": 18.7}, "RPBE-D3 against r²SCAN+rVV10": {"on_each_member's_sign": {"agree": 3, "disagree": 0}, "on_each_pair's_order": {"agree": 2, "disagree": 0, "too_close_to_tell": 1}, "mean_difference": 0.253, "mean_absolute_difference_as_percent_of_the_mean_size": 54.3, "mean_absolute_difference_in_changes_between_members_as_percent_of_their_mean_size": 62.5}, "HSE06-D3 against r²SCAN+rVV10": {"on_each_member's_sign": {"agree": 3, "disagree": 0}, "on_each_pair's_order": {"agree": 3, "disagree": 0}, "mean_difference": 0.0367, "mean_absolute_difference_as_percent_of_the_mean_size": 7.9, "mean_absolute_difference_in_changes_between_members_as_percent_of_their_mean_size": 12.5}, "ωB97M-V against r²SCAN+rVV10": {"on_each_member's_sign": {"agree": 3, "disagree": 0}, "on_each_pair's_order": {"agree": 3, "disagree": 0}, "mean_difference": -0.0633, "mean_absolute_difference_as_percent_of_the_mean_size": 13.6, "mean_absolute_difference_in_changes_between_members_as_percent_of_their_mean_size": 6.2}}}]}